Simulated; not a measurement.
{"material": "amorphous Si₇₃Y₁₅Al₁₂ oxynitride with 35% N", "family": "silicate, aluminate and oxynitride glasses", "design": {"Al": 12, "Mg": 0, "Sr": 0, "La": 0, "Y": 15, "Sc": 0, "Ta": 0, "Ti": 0, "nitrogen": 35}, "nominal_atomic_percent": {"Si": 28.21, "Y": 5.8, "Al": 4.64, "O": 39.88, "N": 21.47}, "method": "One small cell of this glass, which a learned potential quenched from the melt. r²SCAN in the DFT code relaxed the atoms without spin, in a cell whose volume the potential had set, and HSE06 was run on the result. A gap lies between a cell's highest filled and lowest empty levels at Γ, so tail and defect states count. The formation energy is from the elements' crystals and O₂ and N₂ molecules, with no correction. The quench is many orders of magnitude faster than any real melt's, and the glass has no hydrogen or pores, so a deposited film may be denser or lighter. This composition may crystallise, unmix or lose nitrogen when it is really melted.", "check_against_measurements": "None of these values has been checked against measurements.", "atoms_in_the_cell": {"Al": 4, "N": 18, "O": 33, "Si": 24, "Y": 4}, "shows_crystalline_order": false, "formation_energy_ev_per_atom": -2.299, "r2scan_gap_ev": 3.586, "hse06_gap_ev": 4.505, "relaxation": {"converged": true, "steps": 6, "energy_change_ev": -0.122, "largest_force_left_ev_per_angstrom": 0.034}, "structure_from_the_learned_potential": {"cubic_cell_side_angstrom": 10.169, "positions_angstrom": {"Al": [[6.357, 7.017, 5.233], [9.026, 3.132, 7.117], [0.117, 8.55, 8.637], [4.406, 1.46, 8.721]], "N": [[1.172, 0.794, 3.18], [2.584, 6.409, 0.63], [8.182, 7.239, 1.892], [9.61, 4.366, 5.775], [9.072, 0.616, 4.89], [0.711, 6.162, 2.833], [6.121, 8.239, 3.775], [4.467, 7.075, 5.187], [1.944, 2.777, 9.538], [3.588, 5.249, 3.14], [1.928, 3.644, 6.982], [8.323, 1.87, 2.856], [2.936, 1.001, 7.65], [6.576, 9.072, 1.157], [1.849, 9.15, 1.244], [0.109, 1.736, 7.331], [1.869, 5.837, 5.25], [8.575, 4.598, 2.912]], "O": [[7.612, 3.009, 5.174], [7.144, 5.534, 4.924], [9.779, 7.433, 5.084], [9.022, 8.681, 9.854], [1.432, 10.054, 5.826], [5.587, 0.138, 8.956], [6.317, 7.6, 9.116], [4.151, 9.573, 5.721], [4.176, 8.321, 10.095], [1.732, 8.165, 8.941], [3.346, 5.404, 8.179], [7.539, 2.574, 7.971], [9.558, 9.274, 7.098], [6.086, 3.555, 2.504], [9.695, 7.015, 7.792], [9.119, 4.29, 8.619], [1.824, 4.084, 1.385], [5.714, 6.198, 1.746], [3.222, 2.288, 2.407], [7.468, 7.676, 6.446], [4.178, 4.496, 5.745], [1.386, 3.351, 4.215], [4.273, 4.184, 0.811], [1.81, 8.297, 3.944], [3.781, 9.535, 3.191], [9.237, 9.7, 2.194], [7.852, 3.072, 0.55], [9.698, 5.666, 0.511], [4.177, 1.734, 0.312], [6.663, 4.874, 9.3], [6.178, 0.973, 4.174], [4.598, 3.072, 7.969], [3.174, 1.596, 4.896]], "Si": [[1.126, 4.286, 5.563], [8.3, 4.467, 4.682], [2.997, 2.906, 0.755], [6.516, 7.614, 2.28], [4.947, 4.754, 2.202], [2.177, 5.553, 2.043], [2.965, 0.453, 6.068], [7.67, 3.596, 9.186], [1.699, 2.169, 7.965], [9.349, 5.921, 2.082], [2.512, 8.072, 0.227], [9.046, 7.771, 6.458], [3.56, 5.716, 4.84], [8.382, 8.817, 1.185], [3.612, 4.096, 7.221], [9.619, 0.742, 3.208], [5.684, 8.95, 9.78], [0.978, 6.962, 4.314], [10.136, 0.457, 6.242], [2.2, 2.067, 3.688], [2.08, 9.456, 2.804], [4.539, 8.615, 4.451], [7.636, 1.546, 4.441], [7.759, 3.303, 2.15]], "Y": [[1.259, 4.947, 9.339], [8.168, 6.449, 9.285], [5.199, 0.97, 2.283], [4.73, 6.023, 9.635]]}}, "structure_relaxed_by_dft": {"cubic_cell_side_angstrom": 10.169, "positions_angstrom": {"Al": [[6.376, 7.01, 5.216], [9.025, 3.137, 7.117], [0.126, 8.567, 8.641], [4.405, 1.45, 8.713]], "N": [[1.158, 0.785, 3.21], [2.568, 6.426, 0.616], [8.186, 7.243, 1.925], [9.617, 4.393, 5.792], [9.047, 0.618, 4.877], [0.724, 6.181, 2.818], [6.145, 8.268, 3.801], [4.484, 7.06, 5.191], [1.943, 2.79, 9.526], [3.585, 5.255, 3.149], [1.936, 3.635, 6.983], [8.299, 1.866, 2.85], [2.919, 0.979, 7.668], [6.568, 9.052, 1.144], [1.861, 9.191, 1.238], [0.101, 1.736, 7.312], [1.88, 5.84, 5.261], [8.609, 4.58, 2.915]], "O": [[7.647, 3.006, 5.201], [7.149, 5.523, 4.892], [9.776, 7.419, 5.058], [9.033, 8.662, 9.872], [1.425, 10.055, 5.819], [5.592, 0.132, 8.945], [6.299, 7.595, 9.083], [4.148, 9.552, 5.744], [4.17, 8.333, 10.096], [1.741, 8.199, 8.944], [3.37, 5.384, 8.182], [7.548, 2.556, 7.985], [9.561, 9.272, 7.088], [6.104, 3.576, 2.497], [9.719, 7.027, 7.79], [9.12, 4.302, 8.594], [1.816, 4.092, 1.37], [5.704, 6.217, 1.773], [3.194, 2.283, 2.413], [7.493, 7.645, 6.444], [4.184, 4.488, 5.748], [1.368, 3.35, 4.231], [4.27, 4.198, 0.82], [1.822, 8.288, 3.951], [3.783, 9.505, 3.19], [9.23, 9.701, 2.187], [7.874, 3.08, 0.536], [9.664, 5.659, 0.514], [4.177, 1.742, 0.311], [6.667, 4.869, 9.287], [6.151, 1.013, 4.195], [4.606, 3.049, 7.956], [3.16, 1.579, 4.902]], "Si": [[1.13, 4.29, 5.581], [8.321, 4.461, 4.681], [2.984, 2.907, 0.745], [6.518, 7.624, 2.304], [4.948, 4.765, 2.209], [2.188, 5.553, 2.031], [2.962, 0.437, 6.084], [7.685, 3.603, 9.175], [1.692, 2.163, 7.957], [9.358, 5.916, 2.085], [2.508, 8.1, 0.227], [9.069, 7.758, 6.456], [3.569, 5.708, 4.854], [8.374, 8.807, 1.189], [3.621, 4.082, 7.224], [9.608, 0.746, 3.198], [5.674, 8.939, 9.755], [0.993, 6.952, 4.314], [10.131, 0.46, 6.22], [2.179, 2.068, 3.71], [2.062, 9.454, 2.806], [4.546, 8.615, 4.463], [7.619, 1.562, 4.437], [7.774, 3.314, 2.131]], "Y": [[1.258, 4.939, 9.332], [8.156, 6.45, 9.254], [5.145, 0.962, 2.311], [4.702, 6.04, 9.648]]}}, "run_times": ["a learned potential's quench at 7 K/ps in LAMMPS, 4 melts to a run, 4 runs (401 atoms): 5,337 to 6,026 s each on 4 vCPUs (AMD EPYC).", "a learned potential's quench of 6 small cells in LAMMPS (80 atoms): 319 s on 4 vCPUs (AMD EPYC).", "r²SCAN relaxation, 6 runs (80 to 83 atoms): 37 to 76 s each on 16 vCPUs (AMD EPYC, Intel Xeon).", "r²SCAN single point, 6 runs (80 to 83 atoms): 7 to 17 s each on 16 vCPUs (Intel Xeon).", "HSE06 single point, 6 runs (80 to 83 atoms): 14 to 36 s each on 16 vCPUs (AMD EPYC, Intel Xeon)."]}